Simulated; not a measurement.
{"property": "cleavage", "host": "HfO2", "host_structure": "tetragonal", "plane": "(1 0 1)", "series": ["The cleavage of tetragonal HfO2", "The cleavage of tetragonal crystals on (1 0 1)"], "definition": "The work of separation is the energy to part the crystal at a cut, per unit area, and so is the sum of the two new faces' energies. The rigid one moves the two sides apart with no atom relaxed, and the traction is its slope with the opening. The cut is the one with the lowest relaxed work that was found in the plane's own cell, and the lowest work also counts any wider cell that was searched. Griffith's toughness is the stress intensity at which a sharp mode-I crack on this plane releases the lowest work, by anisotropic elasticity in plane strain. It is given as a range over the directions of the crack's front. It leaves out lattice trapping and plastic flow, so a ductile metal's real toughness is far higher. The z axis is the plane's normal, so a slab's upper face is (1 0 1).", "method": "r²SCAN in VASP 6.6.1 (a patched build), on 36 atoms that are 17.6 Å thick, in a cell of 3.57 × 6.29 Å, with about 12.5 Å of vacuum once they're apart. The learned potential PET-MAD ranked 21 cuts of the plane's own cell, and searched the lowest for other forms, in 72 relaxations from shakes and bursts of heat. It searched 3 doubled cells likewise, for reconstructions and stepped cuts, in 2716 more. r²SCAN then relaxed the starts that are listed, and every value and structure here is DFT's. No atom was added or removed, and a reconstruction of a longer period would be missed. Forms in which N or O pairs as in a molecule were left out, where there was any other. Proposed forms in which a layer peels off were left out, since in a metastable crystal they begin another phase. So were clean faces on which the search's heat or hard shakes had put an atom on another element's site, or sunk one metal below another, which takes diffusion. The slab's middle, with 10 of its atoms, was held as in the crystal. The rest was relaxed on 8 k-points, and the energy is on 24 k-points, with Gaussian smearing of 0.07 eV and, where its faces differ, a dipole correction. A relaxation had that only if the slab has a gap and its two vacuum levels differ by over 1 eV. The closed cell has the same points in the plane, and its cut was opened by lengthening its third vector. All values are from plane waves to 600 eV and the PAW datasets Hf_sv_GW and O_GW_new. Stresses were corrected for the basis's Pulay stress. Moments, parallel on each face, were tried on the atoms that lose bonds, in the rigid cut and in any low slab with a gap under 0.6 eV. A magnetic state is given if it's over 4 meV lower, so where moments are just setting in, a traction can be too high by a few per cent of the peak. PBEsol and r²SCAN+rVV10 repeated the key energies, and the traction at r²SCAN's peak, as single points on its structures, strained to their own lattices, but for r²SCAN+rVV10, which is on r²SCAN's. HSE06 repeated the relaxed work on the unstrained structures and 12 k-points, with r²SCAN's change to the finer mesh added. The other functionals had the starting moments of r²SCAN's magnetic states, and tried no others. Bader's charges are from critic2. Neighbours are listed out to 2.52 Å, or to 1.22 times the nearest one's distance if that is more, and gaps are those on the k-mesh. There is no spin–orbit coupling, zero-point motion or temperature.", "known_errors": "On the cases calculated so far, the main method missed its check against published measurements, most of them taken from abstracts or at second hand: Griffith's toughness was off by 31% (0.18 MPa√m) at the median of 37 measured planes of brittle crystals, and too low in 25, and the order was right in 92% of the pairs whose measurements differ by over 30%. The plane of lowest toughness was one that is seen to cleave most readily in 36 of 47 crystals. In a sample of planes, a finer k-mesh or a thicker slab moved the work by under 1%, but by 3% where a face reconstructs deeply. Single points in a second code, our DFT code, on the same structures gave most works within 2%, and all within about 4%. With dispersion a slab still attracts its images: twice the vacuum raised such functionals' works by up to 0.013 J/m², which is 3% of a layered crystal's. A harder search of the wider cells was then added wherever a wider form competes, except in metallic elements, but such a plane may have a still lower one. The traction is that of the cut of the lowest rigid work, and on the learned potential another cut's peak is over 10% lower in 4% of planes.", "rigid_work_of_separation_J_per_m2": {"r2SCAN": 2.94, "PBEsol": 2.75, "r2SCAN+rVV10": 3.44}, "relaxed_work_of_separation_J_per_m2": {"r2SCAN": 2.69, "PBEsol": 2.49, "r2SCAN+rVV10": 3.17, "HSE06": 2.47}, "relaxed_work_of_separation_in_a_wider_cell_J_per_m2": {"r2SCAN": 2.66, "PBEsol": 2.47, "r2SCAN+rVV10": 3.15, "HSE06": 2.42}, "agreement_on_the_lowest_work": "The methods span 0.73 J/m², or 27% of their mean size.", "peak_traction_GPa": {"r2SCAN": 26.9, "PBEsol": 26.0, "r2SCAN+rVV10": 28.7}, "agreement_on_the_traction": "The methods span 2.7 GPa, or 10% of their mean size.", "opening_at_the_peak_r2SCAN_ang": 0.37, "Griffith_toughness_r2SCAN_MPa_sqrt_m": [0.68, 0.73], "stiffness_along_the_normal_r2SCAN_GPa": 272, "cut": {"bonds_broken_in_the_cell": "2 Hf–O of 2.06 Å, 2 Hf–O of 2.37 Å", "outermost_atoms": "1 O on both faces", "gap_between_its_atomic_planes_ang": 1.17, "bonds_broken_per_nm2": 17.8, "rigid_work_per_broken_bond_r2SCAN_eV": 1.03}, "perfect_crystal_r2SCAN": {"space_group": "P4_2/nmc (137)", "conventional_cell_to_which_the_indices_refer": {"a_ang": 3.572, "c_ang": 5.181}, "gap_eV": 5.23, "atoms": [{"element": "O", "neighbours_ang": "2 Hf at 2.062, 2 Hf at 2.372", "bader_charge_e": -1.34}, {"element": "Hf", "neighbours_ang": "4 O at 2.062, 4 O at 2.372", "bader_charge_e": 2.68}]}, "rigid_opening_r2SCAN": {"columns": ["opening_ang", "energy_J_per_m2", "traction_GPa", "gap_eV"], "rows": ["0 | 0.0 | 0.0 | 5.23", "0.15 | 0.173 | 20.0 | 5.17", "0.3 | 0.531 | 26.4 | 5.09", "0.37 | 0.718 | 26.9 | 5.04", "0.45 | 0.931 | 26.4 | 4.99", "0.6 | 1.307 | 23.6 | 4.89", "0.8 | 1.73 | 18.7 | 4.8", "1.05 | 2.123 | 13.1 | 4.73", "1.4 | 2.474 | 7.53 | 4.58", "1.9 | 2.732 | 3.47 | 4.35", "2.6 | 2.876 | 1.15 | 4.21", "3.6 | 2.932 | 0.26 | 4.2", "apart | 2.945 | – | 4.28"]}, "starts_on_the_coarser_mesh_r2SCAN": [{"start": "the rigid cut", "work_J_per_m2": 2.69, "ended": "as the one given"}, {"start": "a shake of the best", "work_J_per_m2": 2.69}, {"start": "the potential's lowest", "cells": 2, "work_J_per_m2": 2.66}, {"start": "the potential's lowest", "cells": 2, "cut": "another, which is stepped", "work_J_per_m2": 2.66, "ended": "as the one given"}, {"start": "a shake of the best", "cells": 2, "cut": "another, which is stepped", "work_J_per_m2": 2.66}], "relaxed_slab_r2SCAN": {"slab_gap_eV": 4.72, "ionisation_energy_of_the_highest_filled_level_which_may_be_a_surface_state_eV": 7.04, "outermost_atoms_of_either_face": [{"element": "O", "depth_ang": 0.0, "moved_outwards_ang": -0.08, "moved_sideways_ang": 0.13, "neighbours_ang": "1 Hf at 2.058, 2 Hf at 2.324", "bader_charge_e": -1.34}, {"element": "O", "depth_ang": 0.19, "moved_outwards_ang": 0.03, "moved_sideways_ang": 0.01, "neighbours_ang": "2 Hf at 2.112, 1 Hf at 2.413", "bader_charge_e": -1.35}, {"element": "Hf", "depth_ang": 0.82, "moved_outwards_ang": -0.01, "moved_sideways_ang": 0.1, "neighbours_ang": "1 O at 2.058, 1 O at 2.077, 2 O at 2.112, 2 O at 2.331, 1 O at 2.443", "bader_charge_e": 2.65}, {"element": "Hf", "depth_ang": 0.92, "moved_outwards_ang": -0.12, "moved_sideways_ang": 0.01, "neighbours_ang": "1 O at 2.039, 2 O at 2.075, 1 O at 2.225, 2 O at 2.324, 1 O at 2.413", "bader_charge_e": 2.68}, {"element": "O", "depth_ang": 1.49, "moved_outwards_ang": -0.1, "moved_sideways_ang": 0.05, "neighbours_ang": "2 Hf at 2.075, 1 Hf at 2.250, 1 Hf at 2.443, 2 O at 2.508", "bader_charge_e": -1.34}], "structure": {"cell_ang": [[3.572, 0.0, 0.0], [0.0, 6.293, 0.0], [0.0, 0.0, 29.0]], "atoms_ang": ["O -1.786 -3.112 6.328", "O 0.000 -0.283 6.522", "Hf 0.000 2.017 7.252", "Hf -1.786 -1.223 7.146", "O -1.786 1.125 7.819", "O 0.000 -2.406 8.065", "O -1.786 -1.010 9.212", "O 0.000 1.757 9.462", "Hf 0.000 4.050 10.109", "Hf -1.786 0.870 10.054", "O -1.786 3.181 10.681", "O 0.000 -0.364 10.953", "O -1.786 1.067 12.134", "O 0.000 3.784 12.433", "Hf 0.000 6.083 13.018", "Hf -1.786 2.937 13.018", "O -1.786 5.235 13.602", "O 0.000 1.652 13.904", "O -1.786 3.103 15.073", "O 0.000 5.812 15.374", "Hf 0.000 8.111 15.959", "Hf -1.786 4.964 15.959", "O -1.786 7.263 16.543", "O 0.000 3.687 16.842", "O -1.786 5.118 18.023", "O 0.000 7.866 18.295", "Hf 0.000 10.177 18.922", "Hf -1.786 6.997 18.868", "O -1.786 9.290 19.514", "O 0.000 5.764 19.765", "O -1.786 7.160 20.911", "O 0.000 9.922 21.157", "Hf 0.000 12.270 21.830", "Hf -1.786 9.030 21.724", "O -1.786 11.330 22.454", "O 0.000 7.866 22.648"]}}, "slab_in_the_wider_cell_r2SCAN": {"cell": "3.57 × 12.59 Å", "sort": "a reconstruction of the same cut, though it was reached from a stepped one", "slab_gap_eV": 4.95, "ionisation_energy_of_the_highest_filled_level_which_may_be_a_surface_state_eV": 7.26, "outermost_atoms_of_either_face": [{"element": "O", "depth_ang": 0.0, "neighbours_ang": "1 Hf at 2.029, 1 Hf at 2.089", "bader_charge_e": -1.31}, {"element": "O", "depth_ang": 0.29, "neighbours_ang": "1 Hf at 2.114, 1 Hf at 2.130, 1 Hf at 2.341", "bader_charge_e": -1.35}, {"element": "Hf", "depth_ang": 0.89, "neighbours_ang": "1 O at 2.029, 1 O at 2.067, 1 O at 2.114, 1 O at 2.130, 1 O at 2.335, 1 O at 2.352, 1 O at 2.493", "bader_charge_e": 2.65}, {"element": "Hf", "depth_ang": 1.0, "neighbours_ang": "1 O at 1.990, 1 O at 2.074, 1 O at 2.089, 1 O at 2.101, 1 O at 2.253, 1 O at 2.341", "bader_charge_e": 2.65}, {"element": "O", "depth_ang": 1.58, "neighbours_ang": "1 Hf at 1.990, 1 Hf at 2.101, 1 Hf at 2.267, 1 O at 2.488, 1 Hf at 2.493", "bader_charge_e": -1.33}], "structure": {"cell_ang": [[3.572, 0.0, 0.0], [0.0, 12.586, 0.0], [0.0, 0.0, 31.3]], "atoms_ang": ["O -2.045 -3.033 7.412", "O 0.137 3.876 9.224", "O -1.902 -0.982 10.355", "O -1.527 3.260 7.412", "O -0.139 -0.235 7.706", "O 0.139 6.058 7.706", "Hf -0.196 1.997 8.410", "Hf -1.935 -1.213 8.301", "Hf 0.196 8.290 8.410", "Hf -1.638 5.080 8.301", "O -1.918 1.184 8.987", "O -1.654 7.477 8.987", "O -0.137 -2.417 9.224", "O 0.053 5.923 12.125", "O -1.823 1.070 13.302", "O -1.671 5.311 10.355", "O -0.105 1.762 10.649", "O 0.105 8.055 10.649", "Hf -0.038 4.047 11.264", "Hf -1.896 0.882 11.233", "Hf 0.038 10.340 11.264", "Hf -1.677 7.175 11.233", "O -1.817 3.197 11.846", "O -1.755 9.490 11.846", "O -0.053 -0.370 12.125", "O 0.000 7.944 15.073", "O -1.786 3.102 16.242", "O -1.749 7.363 13.302", "O 0.000 3.784 13.603", "O 0.000 10.077 13.603", "Hf 0.000 6.083 14.187", "Hf -1.786 2.936 14.187", "Hf 0.000 12.376 14.187", "Hf -1.786 9.229 14.187", "O -1.786 5.235 14.772", "O -1.786 11.528 14.772", "O 0.000 1.651 15.073", "O -0.037 9.976 18.014", "O -1.733 5.124 19.190", "O -1.786 9.395 16.242", "O 0.000 5.812 16.544", "O 0.000 12.105 16.544", "Hf 0.000 8.110 17.128", "Hf -1.786 4.964 17.128", "Hf 0.000 14.403 17.128", "Hf -1.786 11.257 17.128", "O -1.786 7.263 17.712", "O -1.786 13.556 17.712", "O 0.037 3.683 18.014", "O -0.115 12.029 20.960", "O -1.649 7.171 22.091", "O -1.839 11.417 19.190", "O -0.031 7.850 19.469", "O 0.031 14.143 19.469", "Hf -0.110 10.165 20.082", "Hf -1.824 7.000 20.051", "Hf 0.109 16.458 20.082", "Hf -1.748 13.293 20.051", "O -1.891 9.285 20.666", "O -1.681 15.578 20.666", "O 0.115 5.736 20.960", "O -0.259 14.080 23.903", "O 0.259 7.787 23.903", "O -1.923 13.464 22.091", "O -0.132 9.863 22.328", "O 0.132 16.156 22.328", "Hf -0.148 12.259 23.014", "Hf -1.982 9.049 22.905", "Hf 0.148 18.552 23.014", "Hf -1.590 15.342 22.905", "O -1.925 11.282 23.609", "O -1.647 17.575 23.609"]}}, "run_times": ["r²SCAN relaxation of the crystal, in VASP (6 atoms): 174 s on 16 vCPUs (AMD EPYC).", "a search of cuts and their faces on the learned potential PET-MAD (36 atoms): 226 s on 16 vCPUs (Intel Xeon).", "r²SCAN relaxation of a slab, in VASP, 5 runs (36 to 72 atoms): 733 to 5,655 s each on 32 vCPUs (AMD EPYC).", "r²SCAN relaxation of a slab, from a shake, in VASP, 2 runs (36 to 72 atoms): 1,583 to 6,206 s each on 32 vCPUs (AMD EPYC).", "r²SCAN single point of the closed cell, in VASP, 2 runs (36 atoms): 114 to 330 s each on 32 vCPUs (AMD EPYC).", "r²SCAN single point of a slab, in VASP, 7 runs (36 to 72 atoms): 184 to 1,500 s each on 32 vCPUs (AMD EPYC).", "r²SCAN single point of a partly opened cut, in VASP, 11 runs (36 atoms): 167 to 379 s each on 32 vCPUs (AMD EPYC, Intel Xeon).", "PBEsol relaxation of the crystal, in VASP (6 atoms): 78 s on 16 vCPUs (AMD EPYC).", "PBEsol single point of the closed cell, in VASP (36 atoms): 109 s on 32 vCPUs (Intel Xeon).", "PBEsol single point of a slab, in VASP, 4 runs (36 to 72 atoms): 241 to 1,900 s each on 32 vCPUs (AMD EPYC).", "PBEsol single point of a partly opened cut, in VASP (36 atoms): 166 s on 32 vCPUs (AMD EPYC).", "r²SCAN+rVV10 single point of the closed cell, in VASP (36 atoms): 199 s on 32 vCPUs (AMD EPYC).", "r²SCAN+rVV10 single point of a slab, in VASP, 4 runs (36 to 72 atoms): 417 to 1,737 s each on 32 vCPUs (AMD EPYC, Intel Xeon).", "r²SCAN+rVV10 single point of a partly opened cut, in VASP (36 atoms): 146 s on 32 vCPUs (AMD EPYC).", "HSE06 single point of the closed cell, in VASP (36 atoms): 3,042 s on 32 vCPUs (Intel Xeon).", "HSE06 single point of a slab, in VASP, 3 runs (36 to 72 atoms): 8,187 to 21,510 s each on 32 vCPUs (AMD EPYC).", "a search of faces in a wider cell on the learned potential PET-MAD, 6 runs (72 atoms): 2,237 to 6,882 s each on 16 vCPUs (AMD EPYC).", "r²SCAN phonons and stiffness of the unstrained crystal, in VASP (24 atoms): 403 s on 32 vCPUs (AMD EPYC)."]}